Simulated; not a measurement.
{"title": "A radical breaks one of a surface atom's bonds (the etchant: F; the surface: diamond(100)-(2×1), with one F on each dimer atom; the site: 1; the bond: to *C (a back bond); the atom's end groups: F₃; the atom's bonds to the solid: 1; the atom that the radical attacks: the reacting one; the earlier steps: 2 × F₂)", "sort": "a radical breaks one of a surface atom's bonds", "series": [{"series": "A radical breaks one of a surface atom's bonds (the surface: diamond(100)-(2×1), with one F on each dimer atom; the site: 1; the bond: to *C (a back bond); the atom's end groups: F₃; the atom's bonds to the solid: 1; the atom that the radical attacks: the reacting one; the earlier steps: 2 × F₂)", "what_changes": "the etchant", "here": "F"}, {"series": "A radical breaks one of a surface atom's bonds (the etchant: F; the atom's end groups: F₃; the atom's bonds to the solid: 1; the atom that the radical attacks: the reacting one; the earlier steps: 2 × F₂; the kind of bond: one to the solid)", "what_changes": "the surface and its site", "here": "diamond(100)-(2×1), with one F on each dimer atom; site 1; (*C)CF₃; bond to *C (a back bond)"}, {"series": "A radical breaks one of a surface atom's bonds (the etchant: F; the surface: diamond(100)-(2×1), with one F on each dimer atom; the site: 1; the atom's end groups at first: F; the atom that the radical attacks: the reacting one; the kind of bond: one to the solid; the earlier steps' gas: F₂)", "what_changes": "the number of earlier steps on that atom, and where an atom has unlike bonds the one that breaks", "here": "2, (*C)CF₃, bond to *C (a back bond)"}], "method": "The structures were to be converged with r²SCAN+rVV10 on a slab, in the DFT code, after any search for them with a learned potential.", "no_result": "The step wasn't searched, since the product of the earlier step (*C)₂CF₂ + F₂(g) → (*C)CF₃ + *CF rearranged as it relaxed. ", "run_times": ["r²SCAN+rVV10 relaxation, with the learned potential PET-MAD choosing the steps, 6 runs (160 to 164 atoms): 43 to 271 s each on 16 vCPUs (AMD EPYC, AMD EPYC 9R45, Intel Xeon).", "r²SCAN+rVV10 single point, with a search for lower electronic states, 6 runs (160 to 164 atoms): 139 to 553 s each on 16 vCPUs (AMD EPYC 9755, Intel Xeon, Intel Xeon 6975P-C).", "search for the lowest product with the learned potential PET-MAD and D3(BJ), 3 runs (162 to 164 atoms): 497 to 709 s each on 16 vCPUs (AMD EPYC).", "r²SCAN+rVV10 relaxation of a molecule in the DFT code, with the learned potential PET-MAD choosing the steps (2 atoms): 16 s on 8 vCPUs (AMD EPYC).", "r²SCAN+rVV10 single point of a molecule in the DFT code, with a search for lower electronic states (2 atoms): 18 s on 8 vCPUs (AMD EPYC)."]}